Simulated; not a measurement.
{"material": "amorphous Ge₃₀Si₁₆S₅₄", "family": "chalcogenide glasses", "design": {"Ge": 30, "As": 0, "Sb": 0, "Si": 16, "Ga": 0, "chalcogens": {"S": 100}}, "nominal_atomic_percent": {"Ge": 30, "Si": 16, "S": 54.0}, "method": "One small cell of this glass, which a learned potential quenched from the melt. r²SCAN-D3 in the DFT code relaxed the atoms without spin, in a cell whose volume the potential had set, and HSE06 was run on the result. A gap lies between a cell's highest filled and lowest empty levels at Γ. The gap without tail states leaves about four orbitals per hundred atoms out of each band. The formation energy is from the elements' crystals, with no correction. The quench is many orders of magnitude faster than any real melt's, and the glass has no hydrogen or pores, so a deposited film may be denser or lighter. This composition may crystallise or unmix when it is really melted. In tests r²SCAN-D3 lowered the potential's resting cells by 20 to 75 meV/atom, so the potential's structures are approximate.", "check_against_measurements": "None of these values has been checked against measurements.", "atoms_in_the_cell": {"Ge": 24, "S": 44, "Si": 13}, "shows_crystalline_order": false, "formation_energy_ev_per_atom": -0.365, "r2scan_gap_ev": 1.141, "r2scan_gap_without_tail_states_ev": 2.003, "hse06_gap_ev": 1.48, "hse06_gap_without_tail_states_ev": 2.454, "relaxation": {"converged": true, "steps": 27, "energy_change_ev": -1.938, "largest_force_left_ev_per_angstrom": 0.034}, "structure_from_the_learned_potential": {"cubic_cell_side_angstrom": 13.02, "positions_angstrom": {"Ge": [[3.852, 1.565, 3.518], [3.275, 12.901, 9.892], [2.096, 1.676, 5.232], [4.921, 10.332, 4.631], [3.436, 6.347, 5.705], [13.01, 3.745, 8.506], [5.127, 12.481, 3.316], [0.058, 10.898, 2.996], [11.127, 10.358, 6.495], [0.22, 10.883, 10.302], [2.63, 2.707, 1.462], [9.201, 4.033, 9.326], [11.832, 6.562, 6.592], [12.175, 0.177, 9.929], [3.786, 8.76, 6.29], [11.214, 5.357, 12.0], [1.853, 6.879, 3.832], [1.082, 5.643, 6.148], [10.862, 8.31, 5.013], [1.586, 11.959, 5.832], [12.783, 9.566, 8.209], [12.823, 8.384, 3.438], [12.353, 2.414, 0.813], [0.781, 3.756, 4.6]], "S": [[12.143, 7.581, 1.384], [6.462, 5.258, 11.292], [4.028, 6.116, 0.766], [9.653, 6.825, 11.002], [5.269, 3.211, 4.102], [9.737, 12.006, 7.309], [11.342, 3.55, 10.223], [7.312, 10.493, 12.863], [12.222, 9.951, 12.138], [8.597, 8.931, 8.546], [9.148, 8.276, 3.423], [12.116, 2.096, 7.064], [3.272, 1.022, 11.967], [10.125, 4.952, 7.038], [7.325, 12.755, 2.723], [7.193, 0.668, 12.347], [0.923, 1.348, 2.111], [8.861, 1.772, 8.741], [3.321, 2.592, 6.984], [9.112, 2.053, 5.291], [1.177, 1.578, 9.424], [1.729, 9.673, 6.958], [11.582, 3.817, 4.073], [9.409, 4.298, 0.037], [7.418, 7.192, 0.678], [6.625, 3.926, 7.074], [7.091, 7.13, 6.012], [4.734, 8.35, 11.556], [6.259, 0.75, 6.483], [5.734, 8.762, 3.158], [2.228, 11.168, 3.761], [1.676, 4.746, 2.745], [12.197, 7.435, 8.649], [1.355, 7.187, 11.625], [2.26, 9.205, 0.973], [4.551, 11.912, 1.188], [12.693, 0.544, 12.243], [12.295, 11.818, 5.131], [7.23, 10.408, 5.691], [1.107, 3.568, 12.5], [9.743, 11.473, 10.725], [6.811, 11.778, 9.414], [5.083, 8.976, 8.18], [2.384, 10.929, 10.787]], "Si": [[10.768, 3.226, 5.921], [5.672, 6.74, 12.587], [0.463, 8.522, 0.027], [7.724, 11.898, 11.341], [8.272, 5.863, 12.259], [3.096, 7.701, 12.724], [7.806, 2.15, 6.984], [7.363, 8.566, 4.465], [6.586, 12.246, 0.808], [8.741, 11.047, 8.888], [1.358, 1.712, 11.559], [5.245, 2.605, 6.127], [6.935, 8.874, 7.215]]}}, "structure_relaxed_by_dft": {"cubic_cell_side_angstrom": 13.02, "positions_angstrom": {"Ge": [[3.8, 1.936, 3.687], [3.326, 12.924, 9.049], [1.841, 1.786, 5.325], [4.632, 10.657, 4.456], [3.512, 6.402, 5.322], [12.271, 3.98, 8.739], [5.172, 12.882, 3.196], [0.193, 11.119, 2.852], [11.309, 10.452, 6.285], [0.549, 10.86, 10.056], [2.216, 2.802, 1.937], [8.893, 4.112, 9.628], [11.893, 6.769, 6.504], [12.398, 0.027, 10.498], [3.699, 8.817, 6.063], [11.355, 5.051, 12.356], [1.537, 6.772, 3.954], [1.179, 5.717, 6.417], [10.921, 8.452, 4.761], [1.634, 12.081, 5.832], [12.931, 9.643, 7.993], [12.948, 8.552, 3.22], [12.639, 1.841, 0.334], [0.565, 3.952, 4.738]], "S": [[12.181, 7.693, 1.248], [6.767, 4.53, 12.001], [4.013, 5.739, 1.002], [9.707, 6.553, 11.545], [5.007, 3.723, 4.287], [9.829, 11.861, 7.308], [10.856, 3.3, 10.57], [6.979, 10.477, 12.817], [12.549, 9.708, 11.744], [8.426, 8.7, 8.327], [9.16, 8.794, 3.298], [11.896, 2.166, 7.242], [4.152, 1.012, 11.047], [10.394, 5.117, 7.358], [7.375, 12.875, 2.645], [7.627, 0.568, 12.25], [0.514, 1.458, 2.452], [8.559, 1.918, 8.835], [2.94, 2.939, 7.05], [8.733, 2.594, 5.417], [1.205, 1.317, 9.555], [1.48, 9.348, 6.295], [11.389, 3.924, 4.205], [9.757, 4.198, 0.872], [7.349, 6.878, 1.123], [6.251, 4.204, 7.483], [6.92, 7.286, 5.567], [4.946, 7.61, 11.553], [5.904, 1.117, 6.492], [5.644, 9.263, 2.891], [2.364, 11.505, 3.652], [1.101, 4.792, 2.607], [11.981, 7.725, 8.573], [1.48, 6.757, 11.658], [2.468, 8.977, 0.785], [4.522, 12.539, 1.058], [0.854, 12.915, 12.494], [12.37, 12.032, 4.985], [7.071, 10.554, 5.665], [1.739, 3.104, 12.622], [9.687, 10.89, 10.711], [6.907, 11.742, 9.319], [4.908, 8.99, 7.988], [2.744, 10.894, 10.106]], "Si": [[10.608, 3.348, 6.066], [5.783, 6.177, 12.909], [0.649, 8.328, 12.865], [7.788, 11.698, 11.284], [8.488, 5.527, 12.922], [3.227, 7.274, 12.745], [7.472, 2.441, 7.145], [7.271, 8.933, 4.227], [6.621, 12.384, 0.709], [8.749, 10.781, 8.803], [2.165, 1.289, 11.485], [4.913, 3.027, 6.323], [6.772, 8.869, 7.0]]}}, "run_times": ["a learned potential's quench at 0.5 K/ps in LAMMPS, 4 melts to a run, 4 runs (400 atoms): 4,733 to 9,645 s each on 4 vCPUs (AMD EPYC, Intel Xeon).", "a learned potential's quench of 6 small cells in LAMMPS (80 atoms): 290 s on 4 vCPUs (AMD EPYC).", "r²SCAN-D3 relaxation, 6 runs (79 to 81 atoms): 54 to 207 s each on 16 vCPUs (AMD EPYC).", "r²SCAN-D3 single point, 6 runs (79 to 81 atoms): 11 to 12 s each on 16 vCPUs (AMD EPYC).", "HSE06 single point, 6 runs (79 to 81 atoms): 18 to 25 s each on 16 vCPUs (AMD EPYC)."]}